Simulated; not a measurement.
{"series": "Adsorption of O3 on β-Ga₂O₃(010)", "what_changes": "how the surface is ended", "about": "These values are gathered from the members' own records, and the series may have further members that aren't given here. A pair of members is compared in the methods that have both. The methods disagree on it if two put it in opposite orders, each by more than any stated margin, and it's otherwise too close to tell if one is within that margin. Signs are counted likewise. A percentage is null where the mean size is within the margin. Agreement between methods doesn't show that they're right.", "quantities": [{"quantity": "adsorption energy, in eV", "methods_and_checks": ["Plane-wave PAW DFT, with one adsorbate in a periodic slab's cell. A learned potential proposed the poses, r²SCAN+rVV10 relaxed the best, and the other functionals took its lowest structure, which they relaxed again on metals and left as it was elsewhere, so another form may be lower in them. Each value is for the lowest structure found in which the adsorbate stays whole, counted from the clean slab and the free adsorbate, and is negative for binding. A member that reacted in every start, or in effect in its lowest structure, is missing. Reactions weren't searched for and no barrier was calculated, so a member with no remark on a lower product may be only metastable too. Members can also differ in their cell, as each one's coverage shows, and unlike surfaces in their slab's thickness and in how fully they're ended."], "members": [{"member": "bare β-Ga₂O₃(010)", "note": "0.7 per nm²; O bonded to the surface's Ga at 1.95 Å; counted from a metastable form of the clean slab; on a denser k-mesh than usual; this state may have a partly filled band, so its energy may depend more than usual on the coverage; its own record has a doubt", "r²SCAN+rVV10": -2.06, "rev-vdW-DF2": -1.69, "RPBE-D3": -1.43}, {"member": "fluorinated β-Ga₂O₃(010), with 2.9 terminal F and 8.7 bridging F per nm²", "note": "0.7 per nm²; O bonded to the surface's Ga at 2.08 Å; counted from a metastable form of the clean slab; its class is unchecked against measurements", "r²SCAN+rVV10": -0.85, "rev-vdW-DF2": -0.63, "RPBE-D3": -0.41, "HSE06-D3": -0.6, "ωB97M-V": -0.73}, {"member": "hydroxylated β-Ga₂O₃(010), with 5.8 terminal OH and 5.8 bridging OH per nm²", "note": "0.7 per nm²; O bonded to the surface's Ga at 2.27 Å; counted from a metastable form of the clean slab; its class is unchecked against measurements", "r²SCAN+rVV10": -0.57, "rev-vdW-DF2": -0.38, "RPBE-D3": -0.21, "HSE06-D3": -0.17, "ωB97M-V": -0.31}], "agreement": {"margin": 0.05, "all methods": {"on_each_member's_sign": {"agree": 3, "disagree": 0}, "on_each_pair's_order": {"agree": 3, "disagree": 0}}, "rev-vdW-DF2 against r²SCAN+rVV10": {"on_each_member's_sign": {"agree": 3, "disagree": 0}, "on_each_pair's_order": {"agree": 3, "disagree": 0}, "mean_difference": 0.26, "mean_absolute_difference_as_percent_of_the_mean_size": 22.4, "mean_absolute_difference_in_changes_between_members_as_percent_of_their_mean_size": 12.1}, "RPBE-D3 against r²SCAN+rVV10": {"on_each_member's_sign": {"agree": 3, "disagree": 0}, "on_each_pair's_order": {"agree": 3, "disagree": 0}, "mean_difference": 0.477, "mean_absolute_difference_as_percent_of_the_mean_size": 41.1, "mean_absolute_difference_in_changes_between_members_as_percent_of_their_mean_size": 18.1}, "HSE06-D3 against r²SCAN+rVV10": {"on_each_member's_sign": {"agree": 2, "disagree": 0}, "on_each_pair's_order": {"agree": 1, "disagree": 0}, "mean_difference": 0.325, "mean_absolute_difference_as_percent_of_the_mean_size": 45.8, "mean_absolute_difference_in_changes_between_members_as_percent_of_their_mean_size": 53.6}, "ωB97M-V against r²SCAN+rVV10": {"on_each_member's_sign": {"agree": 2, "disagree": 0}, "on_each_pair's_order": {"agree": 1, "disagree": 0}, "mean_difference": 0.19, "mean_absolute_difference_as_percent_of_the_mean_size": 26.8, "mean_absolute_difference_in_changes_between_members_as_percent_of_their_mean_size": 50.0}}}]}